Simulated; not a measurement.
{"material": "P6₃/mmc MoS₂(0001) on I-42d CuPN₂(110)", "family": "junctions of semiconductors and insulators", "design": {"substrate": "CuPN2", "film": "MoS2", "fit": 1}, "method": "One abrupt interface between two stoichiometric slabs in vacuum, at 0 K, with the film strained to the substrate. Indices are on the axes of each space group's standard setting. Each crystal was relaxed beforehand in r²SCAN+rVV10 in VASP. The learned potential PET-MAD ranked its faces and endings, and with D3 chose the arrangement, and but for magnetic metals and some other magnets set the film's thinning and inner displacements and each slab's far face, which DFT holds as they are. r²SCAN+rVV10 in our DFT code (PAW, 480 eV, dipole correction) relaxed up to 6 Å on each side of the interface, and the same atoms of each slab alone, for up to three pairs of endings. The values are those of the pair with the highest work of separation less the cost of its two cuts, which is the potential's less what the bare slabs gain in DFT. Band edges are those of the unstrained bulk crystals in HSE06, plus any spin–orbit shift from r²SCAN in VASP, lined up by the atoms' potentials in each slab's middle, and followed to the interface along any field there.", "check_against_measurements": {"summary": "The valence offsets were compared with published measurements on 103 pairs, whatever face was measured, and the conduction offsets on 40, many of them derived from measured gaps. They were 0.91 and 0.93 eV off (root mean square). Half of the valence offsets were within 0.38 eV, but 19 missed by over 1 eV, and the worst by 3.9 eV. Sorted afterwards, those with a face that is said to be made neutral by a partly filled plane, or with a warning of a field, did no better than predicting no change, and those with a gap of over 6 eV were about 1.2 eV off. The work and the dipole are unchecked. About a fifth of the library was added after this comparison: most of its magnets, ordered alloys and semimetals, every crystal of over 24 atoms, and those with Pr, Nd or a noble gas.", "properties": {"valence offset": {"bar": "missed, with a mean error in a change of 0.92 eV, against a bar of 0.35 and 1.76 for predicting no change", "least_change_taken_as_resolved": "0.95 eV"}, "conduction offset": {"bar": "missed, with a mean error in a change of 0.70 eV, against a bar of 0.35 and 1.42 for predicting no change", "least_change_taken_as_resolved": "0.95 eV"}}}, "known_limit": "Our DFT code often warns that a k-mesh, which is shifted off Γ, lacks the crystal's symmetry. For 107 bulk crystals with that warning, the HSE06 gaps were within 0.1 eV of VASP's. Its effect on the slabs is untested.", "warnings": ["Nothing tests how far the two crystals would react in time, or whether this interface could be grown. Other faces, endings or oxygen contents can give very different values."], "substrate": {"formula": "CuPN2", "space_group": "I-42d", "lattice_lengths_A": [4.45, 4.45, 7.667], "face": "(110)", "cells_in_the_ending": 1, "outer_planes_before_relaxing": "CuPN, N at 0.5 Å, CuPN at 1.8 Å, N at 2.1 Å", "on_the_relaxed_bare_face": "each element's outermost atom lies at a depth of 0.0 Å for N, 0.2 Å for Cu and 0.9 Å for P", "hse06_gap_eV": 3.29, "r2scan_rvv10_gap_without_spin_orbit_coupling_eV": 2.12, "spin_orbit_coupling_included": true, "bare_ionisation_energy_eV": 6.5, "bare_electron_affinity_eV": 3.21}, "film": {"formula": "MoS2", "space_group": "P6_3/mmc", "lattice_lengths_A": [3.175, 3.175, 12.402], "face": "(0001)", "cells_in_the_ending": 1, "outer_planes_before_relaxing": "S, Mo at 1.6 Å", "on_the_relaxed_bare_face": "each element's outermost atom lies at a depth of 0.0 Å for S and 1.5 Å for Mo", "note": "The lattice lengths are the unstrained crystal's, and the bare levels the strained film's.", "hse06_gap_eV": 1.45, "r2scan_rvv10_gap_without_spin_orbit_coupling_eV": 1.01, "spin_orbit_coupling_included": true, "bare_ionisation_energy_eV": 5.81, "bare_electron_affinity_eV": 4.37}, "fit": "8 cells of MoS₂(0001) on 3 of CuPN₂(110), with [11-20] along [1-10], in 72.4 Å² and 240 atoms; the film is strained by +4.6% and −0.9% in the plane and −0.4% along its normal", "values": {"valence_offset_eV": 0.29, "conduction_offset_eV": -1.55, "work_of_separation_J_per_m2": 0.47, "shortest_distance_across_A": 2.26, "interface_dipole_eV": -0.39, "alignment": "straddling (type I), with the lower conduction edge in MoS₂ and the higher valence edge in MoS₂"}, "standard_errors": {}, "definitions": {"valence_offset_eV": "The film's valence edge less the substrate's.", "conduction_offset_eV": "The film's conduction edge less the substrate's.", "work_of_separation_J_per_m2": "The energy to part the interface into two relaxed slabs, with the film still strained.", "shortest_distance_across_A": "The shortest distance between an atom of the substrate and one of the film.", "interface_dipole_eV": "How far joining raises the film's levels against the substrate's, from where a common vacuum level puts them."}, "search": ["the learned potential PET-MAD, with D3's dispersion, relaxed 32 placings, and has a work of separation of 0.47 J/m² for this one", "CuPN₂ ends, before relaxing and in one cell of its face, in CuPN, N at 0.5 Å, CuPN at 1.8 Å, N at 2.1 Å", "MoS₂ ends, before relaxing and in one cell of its face, in S, Mo at 1.6 Å"], "other_endings": [], "bonding": "shortest distance across 2.26 Å (S–Cu, the film's atom first); contacts within 1.17 times their covalent radii and 0.7 Å of both atoms' shortest: S–Cu 2.8 per nm² at 2.26–2.30 Å", "structure": {"cell_A": [[3.993, 4.864, 0.0], [-10.886, 4.864, 0.0], [0.0, 0.0, 56.0]], "symbols": "N Cu P N N Cu P N N Cu P N N Cu P N N Cu P N N Cu P N N Cu P N N Cu P N N Cu P N N Cu P N N Cu P N N Cu P N N Cu P N N Cu P N N Cu P N N Cu P N N Cu P N N Cu P N N Cu P N N Cu P N N Cu P N N Cu P N N Cu P N N Cu P N N Cu P N N Cu P N N Cu P N N Cu P N N Cu P N N Cu P N N Cu P N N Cu P N N Cu P N N Cu P N N Cu P N N Cu P N S Mo S S Mo S S Mo S S Mo S S Mo S S Mo S S Mo S S Mo S S Mo S S Mo S S Mo S S Mo S S Mo S S Mo S S Mo S S Mo S S Mo S S Mo S S Mo S S Mo S S Mo S S Mo S S Mo S S Mo S S Mo S S Mo S S Mo S S Mo S S Mo S S Mo S S Mo S S Mo S", "substrate_atoms": 144, "positions_from_the_learned_potential_A": [[-4.74, 8.11, 6.9], [-6.16, 6.94, 7.19], [-8.33, 4.46, 7.75], [-1.91, 5.21, 7.66], [-4.38, 5.37, 8.7], [-3.89, 7.37, 8.7], [3.98, 4.86, 8.97], [-6.02, 3.24, 9.24], [-1.56, 5.68, 10.29], [-8.41, 4.85, 10.51], [-6.41, 7.3, 10.53], [-4.83, 7.69, 10.76], [-6.34, 2.84, 11.85], [-6.89, 9.73, 12.08], [-3.93, 7.3, 12.08], [-4.02, 5.68, 12.35], [-4.5, 8.11, 13.39], [-6.41, 7.3, 13.66], [-8.41, 4.86, 13.66], [-1.88, 5.27, 13.92], [-4.36, 5.27, 14.96], [-3.93, 7.3, 15.23], [-6.89, 9.73, 15.23], [-6.01, 3.25, 15.5], [-1.54, 5.68, 16.54], [-8.41, 4.86, 16.8], [-6.41, 7.3, 16.8], [-4.84, 7.7, 17.07], [-2.36, 7.7, 18.11], [-6.89, 9.73, 18.38], [-3.93, 7.3, 18.38], [-4.02, 5.68, 18.64], [-4.5, 8.11, 19.68], [-6.4, 7.3, 19.93], [-8.39, 4.87, 19.95], [-1.86, 5.28, 20.18], [-4.33, 5.27, 21.27], [-3.91, 7.29, 21.52], [0.01, 0.02, 21.49], [-6.02, 3.26, 21.77], [-1.55, 5.69, 22.81], [-8.35, 4.96, 23.26], [-6.39, 7.3, 23.04], [-4.85, 7.82, 23.32], [-2.42, 7.64, 24.4], [-5.85, 4.47, 25.35], [-3.87, 6.87, 24.27], [-4.33, 5.62, 25.02], [1.18, 3.25, 6.9], [-0.23, 2.08, 7.19], [1.59, 4.46, 7.75], [-6.87, 5.21, 7.66], [-9.34, 5.37, 8.7], [2.03, 2.5, 8.7], [-0.98, 4.86, 8.97], [-6.99, 8.1, 9.24], [-6.52, 5.68, 10.29], [1.51, 4.85, 10.51], [-0.48, 2.44, 10.53], [1.1, 2.83, 10.76], [-7.31, 7.71, 11.85], [-0.97, 4.86, 12.08], [-8.89, 7.3, 12.08], [-8.98, 5.68, 12.35], [1.42, 3.25, 13.39], [-0.48, 2.43, 13.66], [1.51, 4.86, 13.66], [-6.84, 5.27, 13.92], [-9.32, 5.27, 14.96], [-8.89, 7.3, 15.23], [-0.97, 4.86, 15.23], [-6.98, 8.11, 15.5], [-6.5, 5.68, 16.54], [1.51, 4.86, 16.8], [-0.48, 2.43, 16.8], [1.09, 2.83, 17.07], [-7.32, 7.7, 18.11], [-0.97, 4.86, 18.38], [-8.89, 7.3, 18.38], [-8.98, 5.68, 18.64], [1.42, 3.25, 19.68], [-0.48, 2.46, 19.95], [1.52, 4.87, 19.95], [-6.82, 5.27, 20.18], [-9.29, 5.28, 21.26], [-8.88, 7.3, 21.53], [-0.97, 4.89, 21.52], [-6.99, 8.12, 21.72], [-6.48, 5.69, 22.79], [1.53, 4.95, 23.21], [-0.5, 2.42, 23.08], [1.05, 2.96, 23.36], [-7.33, 7.68, 24.34], [-6.58, 9.36, 24.96], [-8.77, 6.93, 24.24], [-9.1, 5.66, 25.06], [-3.78, 3.25, 6.9], [-1.2, 6.94, 7.19], [-3.37, 4.46, 7.75], [3.05, 5.21, 7.66], [0.58, 5.37, 8.7], [-2.93, 2.5, 8.7], [-5.93, 4.86, 8.97], [-1.06, 3.24, 9.24], [-0.59, 0.81, 10.29], [-3.45, 4.85, 10.51], [-5.44, 2.44, 10.53], [-3.86, 2.83, 10.76], [-1.39, 2.84, 11.85], [-5.93, 4.86, 12.08], [-2.96, 2.43, 12.08], [0.94, 5.68, 12.35], [-3.54, 3.25, 13.39], [-1.45, 7.3, 13.66], [-3.45, 4.86, 13.66], [3.08, 5.27, 13.92], [0.6, 5.27, 14.96], [-2.96, 2.43, 15.23], [-5.93, 4.86, 15.23], [-1.06, 3.25, 15.5], [-0.57, 0.81, 16.54], [-3.45, 4.86, 16.8], [-1.45, 7.3, 16.8], [-3.87, 2.83, 17.07], [-1.39, 2.83, 18.11], [-5.93, 4.86, 18.38], [-2.96, 2.43, 18.38], [0.94, 5.68, 18.64], [-3.54, 3.25, 19.68], [-5.44, 2.45, 19.96], [-3.43, 4.87, 19.95], [-0.9, 0.42, 20.18], [0.62, 5.27, 21.27], [-2.97, 2.44, 21.55], [-5.91, 4.88, 21.51], [-1.08, 3.26, 21.76], [-0.56, 0.81, 22.79], [-3.4, 4.93, 23.32], [-1.47, 7.3, 23.1], [-3.92, 2.96, 23.39], [-1.44, 2.72, 24.39], [-0.56, 4.21, 25.39], [-2.9, 1.99, 24.26], [0.68, 5.57, 24.99], [-2.06, 2.96, 49.1], [-0.32, 3.56, 47.56], [-2.06, 2.96, 46.02], [-0.31, 3.56, 42.96], [-2.06, 2.96, 41.42], [-0.31, 3.56, 39.88], [-2.06, 2.96, 36.78], [-0.31, 3.56, 35.24], [-2.06, 2.96, 33.7], [-0.31, 3.57, 30.68], [-2.07, 2.97, 29.17], [-0.34, 3.6, 27.6], [1.16, 2.35, 49.1], [-7.98, 7.82, 47.56], [1.16, 2.36, 46.02], [-7.98, 7.81, 42.96], [1.16, 2.35, 41.42], [-7.98, 7.81, 39.88], [1.16, 2.35, 36.78], [-7.98, 7.82, 35.24], [1.16, 2.36, 33.7], [-7.98, 7.79, 30.68], [1.15, 2.35, 29.14], [-8.0, 7.84, 27.6], [-0.07, 5.39, 49.1], [-2.31, 1.13, 47.56], [-0.07, 5.4, 46.02], [-2.31, 1.12, 42.96], [-0.07, 5.39, 41.42], [-2.31, 1.12, 39.88], [-0.07, 5.39, 36.78], [-2.31, 1.13, 35.24], [-0.07, 5.4, 33.7], [-2.33, 1.15, 30.73], [-0.07, 5.42, 29.16], [-2.29, 1.15, 27.65], [3.15, 4.79, 49.1], [-9.98, 5.39, 47.56], [3.15, 4.79, 46.02], [-9.98, 5.38, 42.96], [3.15, 4.78, 41.42], [-9.98, 5.38, 39.88], [3.15, 4.79, 36.78], [-9.98, 5.39, 35.24], [3.15, 4.79, 33.7], [-9.96, 5.39, 30.69], [3.13, 4.79, 29.19], [-10.04, 5.38, 27.64], [-8.51, 4.18, 49.1], [-6.76, 4.78, 47.56], [-8.51, 4.18, 46.02], [-6.76, 4.77, 42.96], [-8.51, 4.17, 41.42], [-6.76, 4.77, 39.88], [-8.5, 4.18, 36.78], [-6.75, 4.78, 35.24], [-8.51, 4.18, 33.7], [-6.75, 4.79, 30.63], [-8.51, 4.19, 29.1], [-6.73, 4.78, 27.52], [-6.51, 6.61, 49.1], [-4.76, 7.21, 47.56], [-6.51, 6.61, 46.02], [-4.76, 7.2, 42.96], [-6.51, 6.61, 41.42], [-4.76, 7.2, 39.88], [-6.51, 6.61, 36.78], [-4.76, 7.21, 35.24], [-6.51, 6.61, 33.7], [-4.77, 7.23, 30.65], [-6.51, 6.62, 29.1], [-4.76, 7.24, 27.58], [-3.29, 6.0, 49.1], [-1.54, 6.6, 47.56], [-3.29, 6.0, 46.02], [-1.54, 6.6, 42.96], [-3.29, 6.0, 41.42], [-1.54, 6.6, 39.88], [-3.29, 6.0, 36.78], [-1.54, 6.6, 35.24], [-3.29, 6.0, 33.7], [-1.56, 6.63, 30.67], [-3.29, 6.02, 29.11], [-1.53, 6.6, 27.58], [-5.28, 3.57, 49.1], [-3.54, 4.17, 47.56], [-5.29, 3.57, 46.02], [-3.54, 4.16, 42.96], [-5.28, 3.57, 41.42], [-3.53, 4.16, 39.88], [-5.28, 3.57, 36.78], [-3.53, 4.17, 35.24], [-5.28, 3.57, 33.7], [-3.56, 4.2, 30.68], [-5.28, 3.57, 29.11], [-3.51, 4.16, 27.6]], "relaxed_positions_A": [[-4.74, 8.11, 6.9], [-6.16, 6.94, 7.19], [-8.33, 4.46, 7.75], [-1.91, 5.21, 7.66], [-4.38, 5.37, 8.7], [-3.89, 7.37, 8.7], [3.98, 4.86, 8.97], [-6.02, 3.24, 9.24], [-1.56, 5.68, 10.29], [-8.41, 4.85, 10.51], [-6.41, 7.3, 10.53], [-4.83, 7.69, 10.76], [-6.34, 2.84, 11.85], [-6.89, 9.73, 12.08], [-3.93, 7.3, 12.08], [-4.02, 5.68, 12.35], [-4.5, 8.11, 13.39], [-6.41, 7.3, 13.66], [-8.41, 4.86, 13.66], [-1.88, 5.27, 13.92], [-4.36, 5.27, 14.96], [-3.93, 7.3, 15.23], [-6.89, 9.73, 15.23], [-6.01, 3.25, 15.5], [-1.54, 5.68, 16.54], [-8.41, 4.86, 16.8], [-6.41, 7.3, 16.8], [-4.84, 7.7, 17.07], [-2.36, 7.7, 18.11], [-6.89, 9.73, 18.38], [-3.93, 7.3, 18.38], [-4.02, 5.68, 18.64], [-4.5, 8.11, 19.68], [-6.41, 7.3, 19.94], [-8.39, 4.87, 19.95], [-1.86, 5.27, 20.2], [-4.33, 5.27, 21.27], [-3.89, 7.27, 21.5], [0.01, 0.02, 21.51], [-6.01, 3.26, 21.8], [-1.55, 5.7, 22.82], [-8.35, 4.93, 23.28], [-6.4, 7.3, 23.06], [-4.86, 7.81, 23.36], [-2.43, 7.65, 24.44], [-5.89, 4.51, 25.42], [-3.86, 6.86, 24.29], [-4.36, 5.62, 25.07], [1.18, 3.25, 6.9], [-0.23, 2.08, 7.19], [1.59, 4.46, 7.75], [-6.87, 5.21, 7.66], [-9.34, 5.37, 8.7], [2.03, 2.5, 8.7], [-0.98, 4.86, 8.97], [-6.99, 8.1, 9.24], [-6.52, 5.68, 10.29], [1.51, 4.85, 10.51], [-0.48, 2.44, 10.53], [1.1, 2.83, 10.76], [-7.31, 7.71, 11.85], [-0.97, 4.86, 12.08], [-8.89, 7.3, 12.08], [-8.98, 5.68, 12.35], [1.42, 3.25, 13.39], [-0.48, 2.43, 13.66], [1.51, 4.86, 13.66], [-6.84, 5.27, 13.92], [-9.32, 5.27, 14.96], [-8.89, 7.3, 15.23], [-0.97, 4.86, 15.23], [-6.98, 8.11, 15.5], [-6.5, 5.68, 16.54], [1.51, 4.86, 16.8], [-0.48, 2.43, 16.8], [1.09, 2.83, 17.07], [-7.32, 7.7, 18.11], [-0.97, 4.86, 18.38], [-8.89, 7.3, 18.38], [-8.98, 5.68, 18.64], [1.42, 3.25, 19.68], [-0.48, 2.45, 19.96], [1.52, 4.87, 19.95], [-6.81, 5.26, 20.19], [-9.29, 5.27, 21.27], [-8.86, 7.27, 21.51], [-0.97, 4.89, 21.54], [-6.99, 8.12, 21.76], [-6.48, 5.69, 22.79], [1.54, 4.92, 23.27], [-0.51, 2.42, 23.1], [1.04, 2.94, 23.39], [-7.34, 7.65, 24.38], [-6.6, 9.3, 25.07], [-8.78, 6.88, 24.26], [-9.13, 5.61, 25.07], [-3.78, 3.25, 6.9], [-1.2, 6.94, 7.19], [-3.37, 4.46, 7.75], [3.05, 5.21, 7.66], [0.58, 5.37, 8.7], [-2.93, 2.5, 8.7], [-5.93, 4.86, 8.97], [-1.06, 3.24, 9.24], [-0.59, 0.81, 10.29], [-3.45, 4.85, 10.51], [-5.44, 2.44, 10.53], [-3.86, 2.83, 10.76], [-1.39, 2.84, 11.85], [-5.93, 4.86, 12.08], [-2.96, 2.43, 12.08], [0.94, 5.68, 12.35], [-3.54, 3.25, 13.39], [-1.45, 7.3, 13.66], [-3.45, 4.86, 13.66], [3.08, 5.27, 13.92], [0.6, 5.27, 14.96], [-2.96, 2.43, 15.23], [-5.93, 4.86, 15.23], [-1.06, 3.25, 15.5], [-0.57, 0.81, 16.54], [-3.45, 4.86, 16.8], [-1.45, 7.3, 16.8], [-3.87, 2.83, 17.07], [-1.39, 2.83, 18.11], [-5.93, 4.86, 18.38], [-2.96, 2.43, 18.38], [0.94, 5.68, 18.64], [-3.54, 3.25, 19.68], [-5.44, 2.44, 19.96], [-3.44, 4.87, 19.95], [-0.9, 0.41, 20.19], [0.62, 5.27, 21.28], [-2.95, 2.41, 21.52], [-5.9, 4.88, 21.52], [-1.08, 3.26, 21.79], [-0.56, 0.82, 22.8], [-3.36, 4.91, 23.42], [-1.47, 7.31, 23.14], [-3.92, 2.95, 23.44], [-1.43, 2.72, 24.42], [-0.54, 4.18, 25.48], [-2.89, 1.97, 24.28], [0.68, 5.55, 25.03], [-2.1, 3.0, 49.2], [-0.35, 3.6, 47.66], [-2.1, 3.0, 46.12], [-0.35, 3.59, 43.06], [-2.1, 2.99, 41.52], [-0.35, 3.59, 39.98], [-2.1, 3.0, 36.88], [-0.35, 3.6, 35.34], [-2.1, 3.0, 33.8], [-0.31, 3.59, 30.73], [-2.07, 2.98, 29.22], [-0.34, 3.6, 27.65], [1.12, 2.39, 49.2], [-8.01, 7.86, 47.66], [1.12, 2.39, 46.12], [-8.01, 7.85, 43.06], [1.12, 2.39, 41.52], [-8.01, 7.85, 39.98], [1.12, 2.39, 36.88], [-8.01, 7.86, 35.34], [1.12, 2.39, 33.8], [-7.97, 7.8, 30.71], [1.14, 2.37, 29.19], [-8.01, 7.86, 27.64], [-0.1, 5.43, 49.2], [-2.35, 1.17, 47.66], [-0.1, 5.43, 46.12], [-2.34, 1.16, 43.06], [-0.1, 5.43, 41.52], [-2.34, 1.16, 39.98], [-0.1, 5.43, 36.88], [-2.34, 1.17, 35.34], [-0.1, 5.43, 33.8], [-2.32, 1.15, 30.76], [-0.07, 5.42, 29.2], [-2.29, 1.16, 27.7], [3.12, 4.82, 49.2], [-10.01, 5.42, 47.66], [3.12, 4.83, 46.12], [-10.01, 5.42, 43.06], [3.12, 4.82, 41.52], [-10.01, 5.42, 39.98], [3.12, 4.82, 36.88], [-10.01, 5.42, 35.34], [3.12, 4.83, 33.8], [-9.96, 5.39, 30.73], [3.14, 4.8, 29.23], [-10.04, 5.4, 27.68], [-8.54, 4.22, 49.2], [-6.79, 4.82, 47.66], [-8.54, 4.22, 46.12], [-6.79, 4.81, 43.06], [-8.54, 4.21, 41.52], [-6.79, 4.81, 39.98], [-8.54, 4.21, 36.88], [-6.79, 4.82, 35.34], [-8.54, 4.22, 33.8], [-6.75, 4.8, 30.65], [-8.51, 4.2, 29.14], [-6.74, 4.78, 27.55], [-6.54, 6.65, 49.2], [-4.79, 7.25, 47.66], [-6.54, 6.65, 46.12], [-4.79, 7.24, 43.06], [-6.54, 6.64, 41.52], [-4.79, 7.24, 39.98], [-6.54, 6.65, 36.88], [-4.79, 7.25, 35.34], [-6.54, 6.65, 33.8], [-4.77, 7.23, 30.67], [-6.51, 6.63, 29.12], [-4.76, 7.25, 27.6], [-3.32, 6.04, 49.2], [-1.57, 6.64, 47.66], [-3.32, 6.04, 46.12], [-1.57, 6.63, 43.06], [-3.32, 6.03, 41.52], [-1.57, 6.63, 39.98], [-3.32, 6.04, 36.88], [-1.57, 6.64, 35.34], [-3.32, 6.04, 33.8], [-1.56, 6.64, 30.7], [-3.29, 6.02, 29.14], [-1.52, 6.6, 27.62], [-5.32, 3.61, 49.2], [-3.57, 4.21, 47.66], [-5.32, 3.61, 46.12], [-3.57, 4.2, 43.06], [-5.32, 3.6, 41.52], [-3.57, 4.2, 39.98], [-5.32, 3.61, 36.88], [-3.57, 4.21, 35.34], [-5.32, 3.61, 33.8], [-3.56, 4.21, 30.7], [-5.28, 3.58, 29.14], [-3.5, 4.16, 27.63]], "largest_force_eV_per_A": 0.023}, "run_times": ["structure search with the learned potential PET-MAD and D3 (240 atoms): 710 s on 16 vCPUs (AMD EPYC).", "r²SCAN+rVV10 potentials and edges of a bulk crystal in our DFT code, 2 runs (6 to 8 atoms): 5 to 6 s each on 16 vCPUs (AMD EPYC, Intel Xeon).", "HSE06 band edges of a bulk crystal in our DFT code, 2 runs (6 to 8 atoms): 6 to 8 s each on 16 vCPUs (AMD EPYC).", "r²SCAN+rVV10 relaxation of a slab in our DFT code, 3 runs (96 to 240 atoms): 202 to 1,176 s each on 16 vCPUs (Intel Xeon).", "r²SCAN+rVV10 single point of a slab in our DFT code, 3 runs (96 to 240 atoms): 64 to 525 s each on 16 vCPUs (AMD EPYC, Intel Xeon)."]}